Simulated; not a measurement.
{"film": "amorphous In–Ga oxide (In:Ga = 1:5)", "defect": "an added N₂ molecule", "series": "N₂ molecules in amorphous In–Ga oxide (In:Ga = 1:5), from site to site", "method": "Plane-wave PAW DFT in our DFT code, at the one k-point (¼, ¼, ¼) and at the film's own fixed lattice. r²SCAN found the structures, with the middle of a smooth cutoff at 330 eV in the searches and then at 540 eV. HSE06, DD-PBE0 and HISS are single points at those structures, at 510 eV. DD-PBE0 has 1/ε∞ = 0.298 of exact exchange, by the film's calculated ε∞, and HISS is a double range-separated hybrid. An even number of electrons was relaxed without spin, and then tested for a lower magnetic state in r²SCAN, but not in the hybrids. \"HSE06, relaxed\" is no single point, but has each structure converged again in HSE06. At each charge DFT relaxed starting structures about the site. Where a first round of those gave a form of the wanted sort, with an even number of electrons, a learned potential proposed more. The lowest form of that sort was taken, which needn't be the lowest in the cell. Where hops were searched, it then settled, step by step, into any lower minimum that it reaches with its charge kept, either over less than 0.2 eV or, if that minimum is no hop away, by a way no higher than its lowest hop. The film wasn't annealed about it. Only whole, neutral N₂ was searched. The first starts lay within about 3.5 Å of the chosen O, and were followed wherever they relaxed to. No dispersion correction was added, which would lower a molecule's energy in the film. Its turning and rattling are treated as harmonic vibrations, which is crude in a wide void. A hop moves the defect by over 1.5 Å, or changes which anions are bonded to each other. It keeps its charge all the way, and in r²SCAN has a barrier back of at least 0.15 eV. Ways on which the charge leaves for a band weren't aimed at, and don't count. A hop may only cross the void that it's in, and leaving that can take several times as much, so the lowest doesn't show how mobile it is. It starts beside its cell's widest void, so the barriers to leaving that are probably higher than those between narrower places. A hop's barrier is r²SCAN's highest saddle over the start, with no zero-point energy or correction for images. Where it has several, those within 0.1 eV of that one were tested too, and some lower ones, as where its prefactor is large. Its rate adds the waiting time over any of them that lengthens the wait by a quarter or more in some method. An untested one may still be the slowest. A rate is along that one way, and counts no time in any minimum but the start. A hop's end may fall further. A single hop may be undone, so these aren't the activation energies of diffusion. Climbing-image nudged elastic bands (NEBs) ran towards the likeliest neighbouring minima. A saddle was sought at each hump, and any that converged was relaxed down both sides, until saddles, or NEBs with no hump, joined the two ends, or a few rounds had run. The lowest hops found are given, with each sort of end in turn. Rates are from harmonic transition-state theory with quantum modes and no thermal expansion, times Skodje and Truhlar's tunnelling factor for a parabolic barrier. A prefactor is one saddle's rate divided by exp(−barrier/kT), so it includes the zero-point energy, which the barrier leaves out. Every method's rate has r²SCAN's prefactor, in which any other mode within 15 cm⁻¹ of zero counts as 15. The modes are the whole cell's, at the lower cutoff. Structures and charges are r²SCAN's. A way that was still unjoined after a few rounds of NEBs was dropped, unless those put it under every joined hop, in which case more were run. In, Ga and Zn count as bonded to O, F or N within 2.65, 2.35 and 2.5 Å, and to Cl within 0.35 more. Two anions are bonded within 2.1 Å, or 2.3 with Cl. A metal's count of O leaves out an added O₂. Its bond to O is broken or made if it passes that length by 0.15 Å on both sides.", "film's_making": "The film is modelled by 8 cubic, periodic and stoichiometric cells of 180 atoms, with no surface and no hydrogen of their own. A learned potential cooled each from a melt, at 10 K/ps from 1,900 to 700 K, at no pressure. r²SCAN relaxed the cells to zero pressure, though a cube keeps a shear stress of about 1 GPa, and aged them: it put a vacancy (neutral, and +2) or a proton at each O, or a hydride beside each metal atom, relaxed, undid that and relaxed again, and kept any form that was over 0.04 eV lower with no O–O or metal–metal bond. A wider search can still find lower ones. A sputtered or ALD film isn't made so, and its structure may differ.", "known_errors": "At 14 sites of seven such defects in two compositions, r²SCAN's search was repeated with about twice the starts and paths. Two, of F and Cl in an O's place, found lower starts and hadn't ended. Of the others' 14 lowest barriers, eight stayed within 0.05 eV, and six fell, by 3 to 23%, so a lower hop is often missed. Converged again in cells four times as large, in r²SCAN at the lower cutoff, 13 barriers moved by 0.06 eV (root mean square; 4% of their mean), and one of them by about 20%. Another, which moves 26 atoms, didn't converge there. At the same structures, 94 r²SCAN barriers, none of them O₂'s, differed in VASP by 0.05 eV (root mean square; 4% of their mean), and the oxide ion's by 9%. Against the RPA at the same structures, 131 barriers of F, Cl, N₂ and the oxide ion differed by 8% in r²SCAN, 4% in HSE06, 5% in DD-PBE0 and 14% in HISS (root mean squares, over their mean of 1.3 eV). These defects' prefactors weren't tested, and nor was the harmonic approximation.", "lab_check": "We know of no measured barrier or rate that is surely this defect's, so these values are unchecked.", "cell": {"atoms": "In12 Ga60 O108", "side_Å": 13.06, "film's_density_g/cm³": 5.5}, "site": "cell 4, site 177, an O that was chosen beside its cell's widest void", "charges": [{"charge": "0", "start": {"it_is": "an N₂ molecule", "bonds": ["N–N at 1.096 Å"], "its_anions": [{"atom": "N", "its_metals_(and_how_many_O_each_has)": "none", "Bader_charge_e": -0.06}, {"atom": "N", "its_metals_(and_how_many_O_each_has)": "none", "Bader_charge_e": -0.01}]}, "search": "12 relaxations at neighbouring places, 7 NEBs and 5 saddles, some of which may be the same", "hops": [{"hop": "N₂ moves to another place", "its_move_Å": 3.45, "saddles_on_the_way": 1, "at_the_highest": "a rearrangement on the way", "film's_change": {"furthest_move": "N by 3.52 Å", "move_over_0.5_Å": "2 N, 5 O and 3 Ga", "bonds_broken": "2 Ga–O", "bonds_made": "4 Ga–O"}, "saddle": {"its_unstable_mode_moves_most": "Ga", "bonds": ["N–N at 1.097 Å"], "its_anions": [{"atom": "N", "its_metals_(and_how_many_O_each_has)": "none", "Bader_charge_e": -0.01}, {"atom": "N", "its_metals_(and_how_many_O_each_has)": "none", "Bader_charge_e": -0.06}], "moving_O's_metals": "Ga at 1.83 Å (4 O), Ga at 1.86 Å (4 O)", "atoms_within_3.5_Å_of_the_moving_O_xyz": "O 0.00 0.00 0.00; Ga 1.76 0.46 0.23; Ga -1.14 0.37 -1.42; N 0.62 -1.98 1.67; O -2.46 -0.75 -0.73; Ga -2.00 -1.66 0.70; O -0.19 -0.30 -2.86; O 1.70 2.08 1.08; O -0.13 0.65 2.85; O 2.53 0.52 -1.43; N 1.20 -1.42 2.41; Ga 0.20 2.21 2.10; O 1.01 -2.68 -1.22; O -2.09 2.00 -1.35; In 1.80 -1.04 -2.60", "imaginary_wavenumber_cm⁻¹": 111}, "end": {"it_is": "an N₂ molecule", "bonds": ["N–N at 1.096 Å"], "its_anions": [{"atom": "N", "its_metals_(and_how_many_O_each_has)": "none", "Bader_charge_e": -0.04}, {"atom": "N", "its_metals_(and_how_many_O_each_has)": "none", "Bader_charge_e": -0.03}]}, "end_over_the_start_eV": {"r²SCAN": 0.97, "HSE06": 0.96, "DD-PBE0": 0.96, "HISS": 1.02, "HSE06, relaxed": 0.97}, "barrier_eV": {"r²SCAN": 1.23, "HSE06": 1.23, "DD-PBE0": 1.24, "HISS": 1.31, "HSE06, relaxed": 1.24}, "barrier's_range_across_methods": {"eV": 0.08, "percent_of_their_mean": 6}, "repeats": [{"method": "Exact exchange with RPA correlation in our DFT code, on r²SCAN's orbitals, with a screening cutoff of 200 eV and at the same k-point and structures. The program warns of so coarse a mesh, but in one InGaZnO₄ cell a 2×2×2 one moved a level and two barriers of vacancies or H by under 0.01 eV (about 1% of a barrier).", "barrier_eV": 1.21}], "zero-point_change_eV": 0.01, "rates": {"100 °C": {"prefactor_THz": 0.26, "log10_of_the_rate_per_second": {"r²SCAN": -5.1, "HSE06": -5.2, "DD-PBE0": -5.4, "HISS": -6.2, "HSE06, relaxed": -5.3}, "range_in_decades": 1.1}, "250 °C": {"prefactor_THz": 0.26, "log10_of_the_rate_per_second": {"r²SCAN": -0.4, "HSE06": -0.5, "DD-PBE0": -0.6, "HISS": -1.2, "HSE06, relaxed": -0.5}, "range_in_decades": 0.8}, "400 °C": {"prefactor_THz": 0.26, "log10_of_the_rate_per_second": {"r²SCAN": 2.2, "HSE06": 2.2, "DD-PBE0": 2.1, "HISS": 1.6, "HSE06, relaxed": 2.1}, "range_in_decades": 0.6}}}], "barriers_of_the_other_hops_that_were_found,_in_r²SCAN_at_the_lower_cutoff_eV": [3.7]}], "note_on_the_runs": "A run of rough relaxations has up to four, with the time of all and the steps of the longest.", "run_times": ["rough r²SCAN relaxations of a search, in our DFT code, 3 runs (182 atoms): 650 to 870 s each on 4 vCPUs (AMD EPYC).", "rough r²SCAN bands, with their saddles and descents, in our DFT code, 7 runs (182 atoms): 488 to 3,223 s each on 4 vCPUs (AMD EPYC, Intel Xeon).", "r²SCAN saddle search and single point, in our DFT code (182 atoms): 351 s on 8 vCPUs (AMD EPYC 9755).", "single points in HSE06, DD-PBE0, HISS, with the search for lower states, in our DFT code, 2 runs (182 atoms): 40 to 48 s each on one H100.", "HSE06 saddle search and single point, in our DFT code (182 atoms): 31 s on one H100.", "r²SCAN relaxation and single point, in our DFT code (182 atoms): 413 s on 8 vCPUs (AMD EPYC 9755).", "HSE06 relaxation and single point, in our DFT code (182 atoms): 29 s on one H100.", "the whole cell's rough r²SCAN force constants, by finite differences, in our DFT code, 2 runs (182 atoms): 241 s each on one H100.", "single point with r²SCAN, then the RPA, in our DFT code, 2 runs (182 atoms): 97 to 108 s each on one H100."]}